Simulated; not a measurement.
{"material": "R-3 MgPdF₆(01-12) on P2₁2₁2₁ Ag₂GeO₃(010)", "family": "junctions of semiconductors and insulators", "design": {"substrate": "Ag2GeO3", "film": "MgPdF6", "fit": 1}, "method": "One abrupt interface between two stoichiometric slabs in vacuum, at 0 K, with the film strained to the substrate. Indices are on the axes of each space group's standard setting. Each crystal was relaxed beforehand in r²SCAN+rVV10 in VASP. The learned potential PET-MAD ranked its faces and endings, and with D3 chose the arrangement, and but for magnetic metals and some other magnets set the film's thinning and inner displacements and each slab's far face, which DFT holds as they are. r²SCAN+rVV10 in our DFT code (PAW, 480 eV, dipole correction) relaxed up to 6 Å on each side of the interface, and the same atoms of each slab alone, for up to three pairs of endings. The values are those of the pair with the highest work of separation less the cost of its two cuts, which is the potential's less what the bare slabs gain in DFT. Band edges are those of the unstrained bulk crystals in HSE06, plus any spin–orbit shift from r²SCAN in VASP, lined up by the atoms' potentials in each slab's middle, and followed to the interface along any field there.", "check_against_measurements": {"summary": "The valence offsets were compared with published measurements on 103 pairs, whatever face was measured, and the conduction offsets on 40, many of them derived from measured gaps. They were 0.91 and 0.93 eV off (root mean square). Half of the valence offsets were within 0.38 eV, but 19 missed by over 1 eV, and the worst by 3.9 eV. Sorted afterwards, those with a face that is said to be made neutral by a partly filled plane, or with a warning of a field, did no better than predicting no change, and those with a gap of over 6 eV were about 1.2 eV off. The work and the dipole are unchecked. About a fifth of the library was added after this comparison: most of its magnets, ordered alloys and semimetals, every crystal of over 24 atoms, and those with Pr, Nd or a noble gas.", "properties": {"valence offset": {"bar": "missed, with a mean error in a change of 0.92 eV, against a bar of 0.35 and 1.76 for predicting no change", "least_change_taken_as_resolved": "0.95 eV"}, "conduction offset": {"bar": "missed, with a mean error in a change of 0.70 eV, against a bar of 0.35 and 1.42 for predicting no change", "least_change_taken_as_resolved": "0.95 eV"}}}, "known_limit": "Our DFT code often warns that a k-mesh, which is shifted off Γ, lacks the crystal's symmetry. For 107 bulk crystals with that warning, the HSE06 gaps were within 0.1 eV of VASP's. Its effect on the slabs is untested.", "warnings": ["Nothing tests how far the two crystals would react in time, or whether this interface could be grown. Other faces, endings or oxygen contents can give very different values."], "caution": "Some of these results are doubtful; see the notes after them.", "substrate": {"formula": "Ag2GeO3", "space_group": "P2_12_12_1", "lattice_lengths_A": [4.652, 6.931, 10.489], "face": "(010)", "cells_in_the_ending": 1, "outer_planes_before_relaxing": "AgO, AgGeO at 1.7 Å, O at 1.9 Å (the cut goes through a plane of Ag₂GeO₂, and leaves it partly filled, with AgO)", "on_the_relaxed_bare_face": "each element's outermost atom lies at a depth of 0.0 Å for O, 0.5 Å for Ag and 1.6 Å for Ge", "hse06_gap_eV": 1.24, "r2scan_rvv10_gap_without_spin_orbit_coupling_eV": 0.4, "spin_orbit_coupling_included": true, "bare_ionisation_energy_eV": 6.73, "bare_electron_affinity_eV": 5.49}, "film": {"formula": "MgPdF6", "space_group": "R-3", "lattice_lengths_A": [4.859, 4.859, 13.521], "face": "(01-12)", "cells_in_the_ending": 1, "outer_planes_before_relaxing": "F, F₂ at 1.2 Å, MgPd at 1.8 Å, F₂ at 2.3 Å (the cut goes through a plane of F₂, and leaves it partly filled, with F)", "on_the_relaxed_bare_face": "each element's outermost atom lies at a depth of 0.0 Å for F, 1.7 Å for Pd and 1.9 Å for Mg", "note": "The lattice lengths are the unstrained crystal's, and the bare levels the strained film's.", "hse06_gap_eV": 4.24, "r2scan_rvv10_gap_without_spin_orbit_coupling_eV": 2.47, "spin_orbit_coupling_included": true, "bare_ionisation_energy_eV": 11.1, "bare_electron_affinity_eV": 6.87}, "fit": "2 cells of MgPdF₆(01-12) on 1 of Ag₂GeO₃(010), with [2-1-10] along [100], in 48.8 Å² and 180 atoms; the film is strained by −1.2% and −4.3% in the plane and +0.5% along its normal", "values": {"valence_offset_eV": -2.96, "conduction_offset_eV": 0.04, "work_of_separation_J_per_m2": 0.75, "shortest_distance_across_A": 2.03, "interface_dipole_eV": 1.41, "alignment": "between types I and II, as the two conduction edges are nearly level"}, "standard_errors": {}, "definitions": {"valence_offset_eV": "The film's valence edge less the substrate's.", "conduction_offset_eV": "The film's conduction edge less the substrate's.", "work_of_separation_J_per_m2": "The energy to part the interface into two relaxed slabs, with the film still strained.", "shortest_distance_across_A": "The shortest distance between an atom of the substrate and one of the film.", "interface_dipole_eV": "How far joining raises the film's levels against the substrate's, from where a common vacuum level puts them."}, "search": ["the learned potential PET-MAD, with D3's dispersion, relaxed 64 placings of 2 pairs of endings, and has a work of separation of 1.00 J/m² for this one", "Ag₂GeO₃ ends, before relaxing and in one cell of its face, in AgO, AgGeO at 1.7 Å, O at 1.9 Å (the cut goes through a plane of Ag₂GeO₂, and leaves it partly filled, with AgO)", "MgPdF₆ ends, before relaxing and in one cell of its face, in F, F₂ at 1.2 Å, MgPd at 1.8 Å, F₂ at 2.3 Å (the cut goes through a plane of F₂, and leaves it partly filled, with F)"], "other_endings": ["in the same DFT with Ag₂GeO₃ ending in GeO₂, Ag₂O at 0.4 Å, Ag₂GeO at 2.0 Å, O₂ at 2.3 Å, which ranks 0.07 J/m² behind: valence offset −2.62 eV, conduction offset +0.37 eV, dipole +2.14 eV and work of separation 0.72 J/m², with a bare ionisation energy of 6.34 eV for Ag₂GeO₃ and F–Ge nearest across (its joined cell's furthest atom, of O, moved 0.71 Å; less sure, for next to no gap in the joined cell)"], "bonding": "shortest distance across 2.03 Å (Mg–O, the film's atom first); contacts within 1.17 times their covalent radii and 0.7 Å of both atoms' shortest: Mg–O 2.0 per nm² at 2.03 Å, F–Ag 2.0 per nm² at 2.16 Å", "structure": {"cell_A": [[4.652, 0.0, 0.0], [0.0, 10.489, 0.0], [0.0, 0.0, 60.48]], "symbols": "Ag O Ag Ge O O O O Ge Ag Ag O O Ag Ag Ge O O O O Ge Ag Ag O O Ag Ag Ge O O O O Ge Ag Ag O O Ag Ag Ge O O O O Ge Ag Ag O O Ag Ag Ge O O O O Ge Ag Ag O O Ag Ag Ge O O O O Ge Ag Ag O O Ag Ag Ge O O O O Ge Ag O Ag F F F Mg Pd F F F F F F Mg Pd F F F F F F Mg Pd F F F F F F Mg Pd F F F F F F Mg Pd F F F F F F Mg Pd F F F F F F Mg Pd F F F F F F Mg Pd F F F F F F Mg Pd F F F F F F Mg Pd F F F F F F Mg Pd F F F F F F Mg Pd F F F", "substrate_atoms": 84, "positions_from_the_learned_potential_A": [[2.05, 7.23, 7.25], [0.37, 6.15, 6.72], [0.59, 9.15, 8.63], [4.38, 5.91, 8.3], [3.62, 7.52, 8.67], [3.18, 4.63, 8.44], [0.87, 5.7, 9.66], [1.34, 2.87, 9.81], [2.11, 4.42, 9.84], [2.7, 1.28, 9.95], [2.34, 7.88, 10.36], [4.02, 10.15, 10.24], [2.91, 4.72, 11.37], [4.55, 2.89, 11.54], [4.2, 6.39, 11.77], [0.09, 9.81, 11.78], [0.83, 8.23, 11.88], [1.29, 0.6, 12.08], [3.61, 9.85, 13.15], [3.25, 2.22, 13.36], [2.43, 0.67, 13.44], [1.9, 3.93, 13.46], [2.24, 7.61, 13.6], [0.69, 5.66, 13.73], [1.64, 0.41, 14.95], [0.09, 2.37, 15.07], [0.42, 9.17, 15.22], [4.55, 5.92, 15.24], [3.72, 7.46, 15.31], [3.37, 4.61, 15.53], [1.04, 5.88, 16.62], [1.4, 3.03, 16.83], [2.22, 4.57, 16.9], [2.75, 1.32, 16.92], [2.41, 8.12, 17.07], [3.96, 10.08, 17.19], [3.01, 4.83, 18.42], [4.56, 2.88, 18.54], [4.23, 6.56, 18.69], [0.11, 9.82, 18.7], [0.93, 8.27, 18.78], [1.29, 0.64, 18.99], [3.61, 9.85, 20.08], [3.25, 2.22, 20.29], [2.43, 0.67, 20.37], [1.9, 3.93, 20.39], [2.24, 7.61, 20.53], [0.69, 5.66, 20.66], [1.64, 0.41, 21.88], [0.09, 2.37, 22.01], [0.42, 9.17, 22.15], [4.55, 5.92, 22.17], [3.72, 7.46, 22.24], [3.37, 4.61, 22.46], [1.04, 5.88, 23.55], [1.4, 3.03, 23.76], [2.22, 4.57, 23.83], [2.75, 1.32, 23.85], [2.41, 8.12, 24.0], [3.96, 10.08, 24.12], [3.01, 4.83, 25.35], [4.56, 2.88, 25.47], [4.23, 6.56, 25.62], [0.11, 9.82, 25.64], [0.93, 8.27, 25.71], [1.29, 0.64, 25.92], [3.61, 9.91, 26.99], [3.09, 2.29, 27.05], [2.42, 0.71, 27.28], [1.92, 4.21, 27.35], [2.38, 7.7, 27.63], [0.8, 6.01, 27.72], [1.69, 0.48, 28.81], [4.52, 2.72, 28.58], [0.5, 9.32, 29.23], [0.12, 6.25, 29.33], [3.86, 7.73, 29.35], [3.66, 4.9, 29.54], [1.34, 6.12, 30.6], [1.54, 3.4, 29.7], [2.34, 4.68, 30.7], [2.39, 1.45, 30.68], [2.72, 3.64, 32.05], [0.08, 2.91, 31.42], [2.89, 6.01, 53.76], [0.64, 5.25, 52.64], [1.39, 7.89, 52.65], [4.6, 3.66, 51.82], [2.17, 6.25, 52.06], [2.93, 4.59, 51.47], [3.71, 7.22, 51.49], [1.45, 6.5, 50.25], [0.65, 3.86, 50.05], [2.97, 8.39, 48.96], [3.77, 5.74, 48.93], [2.16, 6.7, 48.39], [4.5, 4.09, 48.32], [0.6, 7.69, 47.76], [1.41, 5.01, 47.74], [3.77, 4.3, 46.57], [2.9, 6.92, 46.5], [0.62, 6.21, 45.33], [1.43, 3.54, 45.31], [4.5, 4.51, 44.74], [2.17, 7.14, 44.74], [2.93, 5.49, 44.17], [3.73, 8.06, 44.15], [1.44, 7.35, 42.98], [0.58, 4.73, 42.91], [2.95, 4.02, 41.74], [3.75, 6.59, 41.72], [2.17, 7.56, 41.15], [4.5, 4.94, 41.15], [0.6, 3.3, 40.58], [1.41, 5.86, 40.56], [3.77, 5.16, 39.39], [2.9, 7.77, 39.32], [0.62, 7.06, 38.15], [1.43, 4.39, 38.13], [4.49, 5.36, 37.57], [2.17, 7.99, 37.58], [2.91, 6.34, 36.96], [3.72, 3.68, 36.93], [1.35, 8.22, 35.86], [0.57, 5.62, 35.67], [2.92, 4.97, 34.57], [3.8, 7.58, 34.44], [2.09, 8.36, 34.16], [4.46, 5.88, 33.92], [0.55, 4.18, 33.42], [1.39, 6.79, 33.3], [3.7, 6.15, 32.16], [2.89, 0.77, 53.76], [0.64, 0.01, 52.64], [1.39, 2.65, 52.65], [4.6, 8.9, 51.82], [2.17, 1.0, 52.06], [2.93, 9.83, 51.47], [3.71, 1.98, 51.49], [1.45, 1.25, 50.25], [0.65, 9.11, 50.05], [2.97, 3.14, 48.96], [3.77, 0.5, 48.93], [2.16, 1.46, 48.39], [4.5, 9.33, 48.32], [0.6, 2.44, 47.76], [1.41, 10.25, 47.74], [3.77, 9.55, 46.57], [2.9, 1.68, 46.5], [0.62, 0.97, 45.33], [1.43, 8.79, 45.31], [4.5, 9.76, 44.74], [2.17, 1.89, 44.74], [2.93, 0.25, 44.17], [3.73, 2.81, 44.15], [1.44, 2.11, 42.98], [0.58, 9.97, 42.91], [2.95, 9.26, 41.74], [3.75, 1.35, 41.72], [2.17, 2.32, 41.15], [4.5, 10.18, 41.15], [0.6, 8.54, 40.58], [1.41, 0.62, 40.56], [3.77, 10.4, 39.39], [2.9, 2.53, 39.32], [0.62, 1.82, 38.15], [1.43, 9.64, 38.13], [4.49, 0.13, 37.57], [2.18, 2.74, 37.56], [2.92, 1.09, 36.94], [3.69, 8.95, 36.93], [1.46, 2.96, 35.77], [0.61, 0.32, 35.62], [3.01, 10.05, 34.37], [3.79, 2.16, 34.35], [2.22, 3.26, 34.0], [4.58, 0.5, 33.84], [0.76, 9.37, 33.18], [1.45, 1.54, 33.21], [3.95, 0.57, 32.0]], "relaxed_positions_A": [[2.05, 7.23, 7.25], [0.37, 6.15, 6.72], [0.59, 9.15, 8.63], [4.38, 5.91, 8.3], [3.62, 7.52, 8.67], [3.18, 4.63, 8.44], [0.87, 5.7, 9.66], [1.34, 2.87, 9.81], [2.11, 4.42, 9.84], [2.7, 1.28, 9.95], [2.34, 7.88, 10.36], [4.02, 10.15, 10.24], [2.91, 4.72, 11.37], [4.55, 2.89, 11.54], [4.2, 6.39, 11.77], [0.09, 9.81, 11.78], [0.83, 8.23, 11.88], [1.29, 0.6, 12.08], [3.61, 9.85, 13.15], [3.25, 2.22, 13.36], [2.43, 0.67, 13.44], [1.9, 3.93, 13.46], [2.24, 7.61, 13.6], [0.69, 5.66, 13.73], [1.64, 0.41, 14.95], [0.09, 2.37, 15.07], [0.42, 9.17, 15.22], [4.55, 5.92, 15.24], [3.72, 7.46, 15.31], [3.37, 4.61, 15.53], [1.04, 5.88, 16.62], [1.4, 3.03, 16.83], [2.22, 4.57, 16.9], [2.75, 1.32, 16.92], [2.41, 8.12, 17.07], [3.96, 10.08, 17.19], [3.01, 4.83, 18.42], [4.56, 2.88, 18.54], [4.23, 6.56, 18.69], [0.11, 9.82, 18.7], [0.93, 8.27, 18.78], [1.29, 0.64, 18.99], [3.61, 9.85, 20.08], [3.25, 2.22, 20.29], [2.43, 0.67, 20.37], [1.9, 3.93, 20.39], [2.24, 7.61, 20.53], [0.69, 5.66, 20.66], [1.64, 0.41, 21.88], [0.09, 2.37, 22.01], [0.42, 9.17, 22.15], [4.55, 5.92, 22.17], [3.72, 7.46, 22.24], [3.37, 4.61, 22.46], [1.04, 5.88, 23.55], [1.4, 3.03, 23.76], [2.22, 4.57, 23.83], [2.75, 1.32, 23.85], [2.41, 8.12, 24.0], [3.96, 10.08, 24.12], [3.01, 4.83, 25.35], [4.56, 2.88, 25.47], [4.23, 6.56, 25.62], [0.11, 9.82, 25.64], [0.93, 8.27, 25.71], [1.29, 0.64, 25.92], [3.61, 9.89, 27.0], [3.1, 2.28, 27.08], [2.42, 0.69, 27.27], [1.89, 4.2, 27.3], [2.39, 7.7, 27.62], [0.8, 6.02, 27.75], [1.68, 0.45, 28.81], [4.56, 2.68, 28.55], [0.47, 9.3, 29.2], [0.09, 6.23, 29.34], [3.84, 7.71, 29.43], [3.63, 4.86, 29.51], [1.29, 6.03, 30.64], [1.53, 3.27, 29.74], [2.31, 4.61, 30.65], [2.54, 1.42, 30.6], [2.75, 3.68, 32.06], [0.08, 2.88, 31.45], [2.91, 6.03, 53.79], [0.66, 5.27, 52.67], [1.4, 7.91, 52.68], [4.62, 3.67, 51.85], [2.19, 6.26, 52.08], [2.95, 4.6, 51.5], [3.73, 7.24, 51.51], [1.47, 6.51, 50.27], [0.66, 3.88, 50.07], [2.99, 8.4, 48.98], [3.79, 5.76, 48.95], [2.18, 6.72, 48.41], [4.52, 4.1, 48.35], [0.62, 7.7, 47.78], [1.42, 5.02, 47.77], [3.79, 4.32, 46.6], [2.92, 6.94, 46.53], [0.64, 6.23, 45.36], [1.44, 3.56, 45.34], [4.52, 4.53, 44.77], [2.19, 7.15, 44.77], [2.95, 5.51, 44.19], [3.75, 8.07, 44.18], [1.46, 7.37, 43.01], [0.6, 4.74, 42.94], [2.96, 4.03, 41.77], [3.77, 6.61, 41.75], [2.19, 7.58, 41.18], [4.52, 4.96, 41.18], [0.62, 3.31, 40.6], [1.42, 5.87, 40.59], [3.79, 5.17, 39.42], [2.92, 7.79, 39.34], [0.64, 7.08, 38.18], [1.44, 4.41, 38.16], [4.52, 5.38, 37.57], [2.18, 8.0, 37.61], [2.92, 6.35, 37.02], [3.74, 3.69, 36.97], [1.38, 8.22, 35.89], [0.58, 5.61, 35.74], [2.93, 4.97, 34.62], [3.78, 7.58, 34.56], [2.11, 8.4, 34.14], [4.46, 5.9, 33.98], [0.54, 4.21, 33.42], [1.39, 6.8, 33.37], [3.71, 6.24, 32.28], [2.91, 0.78, 53.79], [0.66, 0.02, 52.67], [1.4, 2.66, 52.68], [4.62, 8.92, 51.85], [2.19, 1.02, 52.08], [2.95, 9.85, 51.5], [3.73, 1.99, 51.51], [1.47, 1.27, 50.27], [0.66, 9.12, 50.07], [2.99, 3.16, 48.98], [3.79, 0.51, 48.95], [2.18, 1.47, 48.41], [4.52, 9.35, 48.35], [0.62, 2.46, 47.78], [1.42, 10.27, 47.77], [3.79, 9.56, 46.6], [2.92, 1.69, 46.53], [0.64, 0.98, 45.36], [1.44, 8.8, 45.34], [4.52, 9.77, 44.77], [2.19, 1.91, 44.77], [2.95, 0.26, 44.19], [3.75, 2.83, 44.18], [1.46, 2.12, 43.01], [0.6, 9.99, 42.94], [2.96, 9.27, 41.77], [3.77, 1.36, 41.75], [2.19, 2.33, 41.18], [4.52, 10.2, 41.18], [0.62, 8.55, 40.6], [1.42, 0.63, 40.59], [3.79, 10.41, 39.42], [2.92, 2.54, 39.34], [0.64, 1.83, 38.18], [1.44, 9.65, 38.16], [4.53, 0.15, 37.55], [2.19, 2.76, 37.58], [2.93, 1.1, 36.99], [3.71, 8.95, 36.99], [1.48, 2.98, 35.81], [0.62, 0.35, 35.71], [2.98, 10.07, 34.47], [3.77, 2.19, 34.42], [2.22, 3.28, 33.97], [4.56, 0.52, 33.89], [0.72, 9.37, 33.25], [1.43, 1.57, 33.22], [3.87, 0.54, 32.06]], "largest_force_eV_per_A": 0.077}, "notes_on_the_results": {"warnings": ["Ag₂GeO₃'s bare levels, and so the dipole, are those of its partly filled plane, and may be far from a real surface's. So may the line-up, where the crystals hardly bond.", "MgPdF₆'s bare levels, and so the dipole, are those of its partly filled plane, and may be far from a real surface's. So may the line-up, where the crystals hardly bond."]}, "run_times": ["structure search with the learned potential PET-MAD and D3 (180 atoms): 450 s on 16 vCPUs (AMD EPYC).", "r²SCAN+rVV10 potentials and edges of a bulk crystal in our DFT code, 2 runs (8 to 24 atoms): 10 to 14 s each on 16 vCPUs (AMD EPYC, Intel Xeon).", "HSE06 band edges of a bulk crystal in our DFT code (24 atoms): 21 s on 60 vCPUs (AMD EPYC).", "HSE06 band edges of a bulk crystal in our DFT code (8 atoms): 21 s on 16 vCPUs (Intel Xeon).", "r²SCAN+rVV10 relaxation of a slab in our DFT code, 5 runs (84 to 180 atoms): 67 to 2,846 s each on 16 vCPUs (AMD EPYC, Intel Xeon).", "r²SCAN+rVV10 single point of a slab in our DFT code, 5 runs (84 to 180 atoms): 56 to 412 s each on 16 vCPUs (AMD EPYC, Intel Xeon)."]}